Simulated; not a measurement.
{"series": "A film of wurtzite Al₀.₆₇Sc₀.₃₃N (0001), 8 cation planes thick, at the polar bulk's lattice, between two like electrodes, polarised upwards, with one added N atom in the bottom electrode", "what_changes": "both electrodes", "about": "These values are gathered from the members' own records, and the series may have further members that aren't given here. A pair of members is compared in the methods that have both. The methods disagree on it if two put it in opposite orders, each by more than any stated margin, and it's otherwise too close to tell if one is within that margin. Signs are counted likewise. A percentage is null where the mean size is within the margin. Agreement between methods doesn't show that they're right.", "quantities": [{"quantity": "the energy to make the defect, in eV, against half of N₂", "methods_and_checks": ["Each is a shorted, periodic stack at 0 K, relaxed in r²SCAN+rVV10 in VASP from one domain, with interfaces that the learned potential PET-MAD proposed. The other methods are single points on that structure. The electrodes are strained onto the film, by amounts and in cells that can differ between members. An alloy is one ordered arrangement. A stack with an electrode of pure Fe, Co or Ni has collinear spin, and any other has no spin, even if it's magnetic. A defect can trade electrons with the electrodes, and a charged one is then a sheet of charge, which can cost more than a dilute one would. These energies have no measured values to be checked against. Faces of nearly the same energy can have very different barriers, and the search can miss a lower one. Between HfO₂, Hf₀.₅Zr₀.₅O₂ and ZrO₂ on one electrode, beyond the usual shift between those films, 30% of the barriers differed by over 0.25 eV (14% of their mean), and the worst by 2.5 eV, which can reverse the change on switching. So such a difference may come from the face that was found, and not from the film or electrode."], "members": [{"member": "Pt(111)", "note": "There is one in 55 Å², and the atom is -4.1 Å above the bottom cation plane. Its cell has 55 Å², with an electrode strained by up to 2%.", "r²SCAN+rVV10": 0.91, "PBEsol": 0.9, "LDA": 0.51, "RPBE": 1.62}, {"member": "Ti-ended TiN(111)", "note": "There is one in 55 Å², and the atom is -6.9 Å above the bottom cation plane. Its cell has 55 Å², with an electrode strained by up to 6%. It has doubts on a defect that left its place.", "r²SCAN+rVV10": 5.12, "PBEsol": 5.07, "LDA": 4.84, "RPBE": 5.35}], "agreement": {"margin": 0.05, "all methods": {"on_each_member's_sign": {"agree": 2, "disagree": 0}, "on_each_pair's_order": {"agree": 1, "disagree": 0}}, "PBEsol against r²SCAN+rVV10": {"on_each_member's_sign": {"agree": 2, "disagree": 0}, "on_each_pair's_order": {"agree": 1, "disagree": 0}, "mean_difference": -0.03, "mean_absolute_difference_as_percent_of_the_mean_size": 1.0, "mean_absolute_difference_in_changes_between_members_as_percent_of_their_mean_size": 1.0}, "LDA against r²SCAN+rVV10": {"on_each_member's_sign": {"agree": 2, "disagree": 0}, "on_each_pair's_order": {"agree": 1, "disagree": 0}, "mean_difference": -0.34, "mean_absolute_difference_as_percent_of_the_mean_size": 11.3, "mean_absolute_difference_in_changes_between_members_as_percent_of_their_mean_size": 2.9}, "RPBE against r²SCAN+rVV10": {"on_each_member's_sign": {"agree": 2, "disagree": 0}, "on_each_pair's_order": {"agree": 1, "disagree": 0}, "mean_difference": 0.47, "mean_absolute_difference_as_percent_of_the_mean_size": 15.6, "mean_absolute_difference_in_changes_between_members_as_percent_of_their_mean_size": 11.4}}}]}